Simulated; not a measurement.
{"series": "Adsorption of compounds of C on Si(100)-(2×1), with one F on each dimer atom", "what_changes": "the ligands", "about": "These values are gathered from the members' own records, and the series may have further members that aren't given here. A pair of members is compared in the methods that have both. The methods disagree on it if two put it in opposite orders, each by more than any stated margin, and it's otherwise too close to tell if one is within that margin. Signs are counted likewise. A percentage is null where the mean size is within the margin. Agreement between methods doesn't show that they're right.", "quantities": [{"quantity": "adsorption energy, in eV", "methods_and_checks": ["Plane-wave PAW DFT, with one adsorbate in a periodic slab's cell. A learned potential proposed the poses, r²SCAN+rVV10 relaxed the best, and the other functionals took its lowest structure, which they relaxed again on metals and left as it was elsewhere, so another form may be lower in them. Each value is for the lowest structure found in which the adsorbate stays whole, counted from the clean slab and the free adsorbate, and is negative for binding. A member that reacted in every start, or in effect in its lowest structure, is missing. Reactions weren't searched for and no barrier was calculated, so a member with no remark on a lower product may be only metastable too. Members can also differ in their cell, as each one's coverage shows, and unlike surfaces in their slab's thickness and in how fully they're ended."], "members": [{"member": "CH4", "note": "0.8 per nm²; no bond to the surface; its class is unchecked against measurements", "r²SCAN+rVV10": -0.13, "rev-vdW-DF2": -0.1, "RPBE-D3": -0.08, "HSE06-D3": -0.12, "ωB97M-V": -0.13}, {"member": "CHF3", "note": "0.8 per nm²; no bond to the surface; its class is unchecked against measurements", "r²SCAN+rVV10": -0.35, "rev-vdW-DF2": -0.24, "RPBE-D3": -0.14, "HSE06-D3": -0.22, "ωB97M-V": -0.33}, {"member": "CF4", "note": "0.8 per nm²; no bond to the surface; its class is unchecked against measurements", "r²SCAN+rVV10": -0.27, "rev-vdW-DF2": -0.17, "RPBE-D3": -0.06, "HSE06-D3": -0.14, "ωB97M-V": -0.25}], "agreement": {"margin": 0.05, "all methods": {"on_each_member's_sign": {"agree": 3, "disagree": 0}, "on_each_pair's_order": {"agree": 2, "disagree": 0, "too_close_to_tell": 1}}, "rev-vdW-DF2 against r²SCAN+rVV10": {"on_each_member's_sign": {"agree": 3, "disagree": 0}, "on_each_pair's_order": {"agree": 3, "disagree": 0}, "mean_difference": 0.08, "mean_absolute_difference_as_percent_of_the_mean_size": 32.0, "mean_absolute_difference_in_changes_between_members_as_percent_of_their_mean_size": 36.4}, "RPBE-D3 against r²SCAN+rVV10": {"on_each_member's_sign": {"agree": 3, "disagree": 0}, "on_each_pair's_order": {"agree": 2, "disagree": 0, "too_close_to_tell": 1}, "mean_difference": 0.157, "mean_absolute_difference_as_percent_of_the_mean_size": 62.7, "mean_absolute_difference_in_changes_between_members_as_percent_of_their_mean_size": 72.7}, "HSE06-D3 against r²SCAN+rVV10": {"on_each_member's_sign": {"agree": 3, "disagree": 0}, "on_each_pair's_order": {"agree": 2, "disagree": 0, "too_close_to_tell": 1}, "mean_difference": 0.09, "mean_absolute_difference_as_percent_of_the_mean_size": 36.0, "mean_absolute_difference_in_changes_between_members_as_percent_of_their_mean_size": 54.5}, "ωB97M-V against r²SCAN+rVV10": {"on_each_member's_sign": {"agree": 3, "disagree": 0}, "on_each_pair's_order": {"agree": 3, "disagree": 0}, "mean_difference": 0.0133, "mean_absolute_difference_as_percent_of_the_mean_size": 5.3, "mean_absolute_difference_in_changes_between_members_as_percent_of_their_mean_size": 9.1}}}]}